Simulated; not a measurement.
{"property": "wetting of a surface by a metal: the energies of its first pseudomorphic layers", "metal": "Ta", "substrate": "TiN(111), with a full layer of O in the places of the next N", "series": ["Whole layers on TiN(111), with a full layer of O in the places of the next N, by the metal", "Whole layers of Ta, by the substrate"], "slab": "The slab was cut from the bulk crystal, with 7 atomic layers, of which 4 are Ti. The lowest 3 are held at the bulk's places. A held layer of O covers its back. Its cell has 9 atoms. The full, ordered layer is an idealised ending.", "method": "Plane-wave PAW DFT, with a dipole correction, a 16×16 k-mesh and 0.15 eV of Gaussian smearing, from which the energies are extrapolated to none. r²SCAN+rVV10 (cutoff 570 eV) chose the structures. PBEsol (510 eV), rev-vdW-DF2 (510 eV) and RPBE (510 eV) relaxed those again wherever they give a value, with no wider search. All are on r²SCAN+rVV10's lattice. In the DFT code each final energy had a search for lower electronic states with collinear spins, which doesn't try every magnetic order. There is no spin–orbit, zero-point or thermal term, and no vibrations were calculated. The free atom is in each method's lowest state, which needn't be the real atom's.", "search": "Each layer has one atom in the face's smallest cell. It was relaxed from several symmetric places on each of the lowest stacks so far. Each method then relaxed the best again from a shifted start with no symmetry, while the other places may be saddles. The face's smallest cell allows nothing with a longer period, such as a slightly denser or looser layer, a dislocation, a ripple, or an alloy or antiferromagnetic order within a layer, any of which could lie lower. The clean face is unreconstructed too, which favours wetting where the real one reconstructs.", "definitions": "A layer's energy is the best stack's with it less the best without it, for each atom, over the unstrained bulk metal. If the first is negative, a whole layer is lower than large islands on this bare surface, so the metal wets it in equilibrium. If it's positive, this pseudomorphic layer alone doesn't wet.", "known_errors": "This method missed our own mark against measurements. In r²SCAN+rVV10 the first layer's sign gave the observed growth in 29 of 35 pairs, and wrongly said 'wets' in 1 and 'does not wet' in 5, while guessing that metals alone are wetted gets 29. Most of the latter misses are cobalt's. Real growth needn't be in equilibrium, and no nitride or carbide was among those pairs. On twelve of their own faces, metals' layers, which should be zero, were within 0.04 eV of it (about 1% of their cohesive energies). The smallest cell can hold a layer that isn't stable. ", "doubts": ["Some of these results are doubtful; see the notes after them."], "layers'_energies_over_the_bulk_metal_eV": {"layer 1": {"r²SCAN+rVV10": 1.45, "PBEsol": 1.44, "rev-vdW-DF2": 1.31, "RPBE": 1.43}, "layer 2": {"r²SCAN+rVV10": 0.0, "PBEsol": -0.04, "rev-vdW-DF2": -0.01, "RPBE": 0.05}, "layer 3": {"r²SCAN+rVV10": 0.06, "PBEsol": 0.08, "rev-vdW-DF2": 0.07, "RPBE": 0.06}}, "agreement_on_the_sign": {"layer 1": "all 4 methods agree", "layer 2": "too close to tell, as a value is within 0.04 eV of zero", "layer 3": "all 4 methods agree"}, "first_layer's_change_of_the_surface_energy_J_per_m2": {"r²SCAN+rVV10": 3.02, "PBEsol": 2.99, "rev-vdW-DF2": 2.72, "RPBE": 2.97}, "first_layer's_binding_against_free_atoms_eV": {"r²SCAN+rVV10": 6.85, "PBEsol": 7.49, "rev-vdW-DF2": 6.94, "RPBE": 6.04}, "free_atom's_unpaired_electrons": {"r²SCAN+rVV10": 3.0, "PBEsol": 3.0, "rev-vdW-DF2": 3.0, "RPBE": 3.0}, "bulk_metal_cohesive_energy_eV": {"r²SCAN+rVV10": 8.3, "PBEsol": 8.93, "rev-vdW-DF2": 8.26, "RPBE": 7.48}, "in_r²SCAN+rVV10": {"surface_cell_ang": [[2.587, -1.494], [0.0, 2.987]], "bulk_metal": "bcc, with a = 3.294 Å", "principal_strains_of_the_layers_percent": {"against its own bcc (110)": [11.1, -9.3], "against fcc (111) at the same volume per atom": [1.8, 1.8]}, "clean_slab": {"work_function_eV": 5.64}, "with 1 layer": {"neighbours_beneath_from_the_first_layer_up": ["1 O at 1.96 Å, and straight above O at a depth of 1.96 Å"], "top_layer's_other_places_over_this_one_eV": {"3 O at 2.26 Å, and straight above Ti at a depth of 2.90 Å": 0.38, "3 O at 2.25 Å, and straight above N at a depth of 3.93 Å": 0.39}, "bader_charges_from_the_first_layer_up_e": [0.46], "Hirshfeld_moments_from_the_first_layer_up_muB": [0.22], "top_layer's_d_band_centre_within_-10_to_8_eV_of_the_Fermi_level_eV": 1.01, "work_function_eV": 4.86, "atoms_ang": ["O 0.000 0.000 2.000", "Ti 1.725 0.000 2.950", "N 0.862 1.494 4.170", "Ti 0.000 0.000 5.389", "N 1.725 0.000 6.617", "Ti 0.862 1.494 7.861", "N 0.000 0.000 9.058", "Ti 1.725 0.000 10.214", "O 0.862 1.494 11.396", "Ta 0.862 1.494 13.353"]}, "with 2 layers": {"neighbours_beneath_from_the_first_layer_up": ["1 O at 2.26 Å and 2 O at 2.29 Å, and straight above Ti at a depth of 2.91 Å", "2 Ta at 2.74 Å"], "bader_charges_from_the_first_layer_up_e": [0.68, 0.04], "Hirshfeld_moments_from_the_first_layer_up_muB": [0.0, 0.0], "top_layer's_d_band_centre_within_-10_to_8_eV_of_the_Fermi_level_eV": 1.14, "work_function_eV": 4.88, "atoms_ang": ["O 0.000 0.000 2.000", "Ti 1.725 0.000 2.950", "N 0.862 1.494 4.170", "Ti 0.000 0.000 5.389", "N 1.724 0.002 6.624", "Ti 0.859 1.498 7.862", "N -0.001 0.002 9.070", "Ti 1.724 0.002 10.175", "O 0.866 1.487 11.603", "Ta 1.714 0.019 13.090", "Ta 3.016 -2.236 15.391"]}, "with 3 layers": {"neighbours_beneath_from_the_first_layer_up": ["1 O at 2.26 Å and 2 O at 2.28 Å, and straight above Ti at a depth of 2.90 Å", "2 Ta at 2.80 Å", "2 Ta at 2.76 Å, and straight above Ta at a depth of 4.69 Å"], "bader_charges_from_the_first_layer_up_e": [0.56, 0.26, -0.12], "Hirshfeld_moments_from_the_first_layer_up_muB": [0.0, 0.0, 0.23], "top_layer's_d_band_centre_within_-10_to_8_eV_of_the_Fermi_level_eV": 1.25, "work_function_eV": 5.02, "atoms_ang": ["O 0.000 0.000 2.000", "Ti 1.725 0.000 2.950", "N 0.862 1.494 4.170", "Ti 0.000 0.000 5.389", "N 1.723 0.002 6.623", "Ti 0.859 1.499 7.863", "N -0.003 0.005 9.070", "Ti 1.722 0.005 10.175", "O 0.866 1.487 11.591", "Ta 1.723 0.004 13.071", "Ta 3.018 -2.240 15.443", "Ta 4.319 -4.494 17.763"]}}, "notes_on_the_results": {"doubts": ["Under the stack of 2 an atom of the substrate moved by 0.4 Å in RPBE, so the energy there includes a change of the substrate itself."]}, "run_times": ["r²SCAN+rVV10 relaxation of a clean slab (9 atoms): 68 s on 16 vCPUs (AMD EPYC).", "r²SCAN+rVV10 relaxation of whole layers, with the search for lower states, in the DFT code, 38 runs (10 to 12 atoms): 82 to 1,515 s each on 8 vCPUs (AMD EPYC, Intel Xeon).", "r²SCAN+rVV10 relaxation of whole layers from a shifted start, with no symmetry, in the DFT code, 3 runs (10 to 12 atoms): 66 to 233 s each on 8 vCPUs (AMD EPYC).", "PBEsol relaxation of a clean slab (9 atoms): 6 s on 16 vCPUs (AMD EPYC).", "PBEsol relaxation of whole layers, with the search for lower states, in the DFT code, 3 runs (10 to 12 atoms): 39 to 184 s each on 8 vCPUs (AMD EPYC).", "PBEsol relaxation of whole layers from a shifted start, with no symmetry, in the DFT code, 3 runs (10 to 12 atoms): 34 to 54 s each on 8 vCPUs (AMD EPYC).", "rev-vdW-DF2 relaxation of a clean slab (9 atoms): 8 s on 16 vCPUs (AMD EPYC).", "rev-vdW-DF2 relaxation of whole layers, with the search for lower states, in the DFT code, 3 runs (10 to 12 atoms): 50 to 184 s each on 8 vCPUs (AMD EPYC).", "rev-vdW-DF2 relaxation of whole layers from a shifted start, with no symmetry, in the DFT code, 3 runs (10 to 12 atoms): 36 to 57 s each on 8 vCPUs (AMD EPYC).", "RPBE relaxation of a clean slab (9 atoms): 7 s on 16 vCPUs (AMD EPYC).", "RPBE relaxation of whole layers, with the search for lower states, in the DFT code, 3 runs (10 to 12 atoms): 48 to 204 s each on 8 vCPUs (AMD EPYC).", "RPBE relaxation of whole layers from a shifted start, with no symmetry, in the DFT code, 3 runs (10 to 12 atoms): 32 to 70 s each on 8 vCPUs (AMD EPYC).", "r²SCAN+rVV10 single point of a clean slab, with the search for lower states, in the DFT code (9 atoms): 57 s on 16 vCPUs (AMD EPYC).", "r²SCAN+rVV10 states of a free atom in the DFT code (1 atoms): 64 s on 8 vCPUs (AMD EPYC).", "r²SCAN+rVV10 relaxation of a bulk metal in the DFT code (1 atoms): 18 s on 8 vCPUs (AMD EPYC).", "PBEsol single point of a clean slab, with the search for lower states, in the DFT code (9 atoms): 28 s on 16 vCPUs (AMD EPYC).", "PBEsol states of a free atom in the DFT code (1 atoms): 22 s on 8 vCPUs (AMD EPYC).", "PBEsol relaxation of a bulk metal in the DFT code (1 atoms): 12 s on 8 vCPUs (AMD EPYC).", "rev-vdW-DF2 single point of a clean slab, with the search for lower states, in the DFT code (9 atoms): 32 s on 16 vCPUs (AMD EPYC).", "rev-vdW-DF2 states of a free atom in the DFT code (1 atoms): 44 s on 8 vCPUs (AMD EPYC).", "rev-vdW-DF2 relaxation of a bulk metal in the DFT code (1 atoms): 13 s on 8 vCPUs (AMD EPYC).", "RPBE single point of a clean slab, with the search for lower states, in the DFT code (9 atoms): 29 s on 16 vCPUs (AMD EPYC).", "RPBE states of a free atom in the DFT code (1 atoms): 22 s on 8 vCPUs (AMD EPYC).", "RPBE relaxation of a bulk metal in the DFT code (1 atoms): 14 s on 8 vCPUs (AMD EPYC)."]}